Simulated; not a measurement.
{"material": "Pnma CuSbS₂(001) on C2/c Lu₂SiO₅(20-1)", "family": "junctions of semiconductors and insulators", "design": {"substrate": "Lu2SiO5", "film": "CuSbS2", "fit": 1}, "method": "One abrupt interface between two stoichiometric slabs in vacuum, at 0 K, with the film strained to the substrate. Indices are on the axes of each space group's standard setting. Each crystal was relaxed beforehand in r²SCAN+rVV10 in VASP. The learned potential PET-MAD ranked its faces and endings, and with D3 chose the arrangement, and but for magnetic metals and some other magnets set the film's thinning and inner displacements and each slab's far face, which DFT holds as they are. r²SCAN+rVV10 in our DFT code (PAW, 480 eV, dipole correction) relaxed up to 6 Å on each side of the interface, and the same atoms of each slab alone, for up to three pairs of endings. The values are those of the pair with the highest work of separation less the cost of its two cuts, which is the potential's less what the bare slabs gain in DFT. Band edges are those of the unstrained bulk crystals in HSE06, plus any spin–orbit shift from r²SCAN in VASP, lined up by the atoms' potentials in each slab's middle, and followed to the interface along any field there.", "check_against_measurements": {"summary": "The valence offsets were compared with published measurements on 103 pairs, whatever face was measured, and the conduction offsets on 40, many of them derived from measured gaps. They were 0.91 and 0.93 eV off (root mean square). Half of the valence offsets were within 0.38 eV, but 19 missed by over 1 eV, and the worst by 3.9 eV. Sorted afterwards, those with a face that is said to be made neutral by a partly filled plane, or with a warning of a field, did no better than predicting no change, and those with a gap of over 6 eV were about 1.2 eV off. The work and the dipole are unchecked. About a fifth of the library was added after this comparison: most of its magnets, ordered alloys and semimetals, every crystal of over 24 atoms, and those with Pr, Nd or a noble gas.", "properties": {"valence offset": {"bar": "missed, with a mean error in a change of 0.92 eV, against a bar of 0.35 and 1.76 for predicting no change", "least_change_taken_as_resolved": "0.95 eV"}, "conduction offset": {"bar": "missed, with a mean error in a change of 0.70 eV, against a bar of 0.35 and 1.42 for predicting no change", "least_change_taken_as_resolved": "0.95 eV"}}}, "known_limit": "Where our DFT code holds a lanthanide's 4f shell in the core, it uses pslibrary's PAW files with an added f projector. That projector was set by agreement with VASP, so a repeat in VASP isn't wholly independent.", "warnings": ["The 4f electrons of Lu are held in the core, as for a trivalent atom, by pslibrary's PAW files with an added f projector that was set by agreement with VASP.", "Only those faces of Lu₂SiO₅ that have small cells were tried, so it may have one of lower energy.", "Nothing tests how far the two crystals would react in time, or whether this interface could be grown. Other faces, endings or oxygen contents can give very different values."], "caution": "Some of these results are doubtful; see the notes after them.", "substrate": {"formula": "Lu2SiO5", "space_group": "C2/c", "lattice_lengths_A": [14.141, 6.564, 10.09], "face": "(20-1)", "cells_in_the_ending": 1, "outer_planes_before_relaxing": "O, LuO at 1.1 Å, LuSiO at 1.4 Å, O₂ at 1.6 Å", "on_the_relaxed_bare_face": "each element's outermost atom lies at a depth of 0.0 Å for O, 1.0 Å for Lu and 1.1 Å for Si", "hse06_gap_eV": 6.52, "r2scan_rvv10_gap_without_spin_orbit_coupling_eV": 5.37, "spin_orbit_coupling_included": true, "bare_ionisation_energy_eV": 7.61, "bare_electron_affinity_eV": 1.09}, "film": {"formula": "CuSbS2", "space_group": "Pnma", "lattice_lengths_A": [6.042, 3.769, 14.415], "face": "(001)", "cells_in_the_ending": 1, "outer_planes_before_relaxing": "Sb, S at 0.5 Å, CuS at 1.6 Å", "on_the_relaxed_bare_face": "each element's outermost atom lies at a depth of 0.0 Å for Sb, 0.4 Å for S and 1.5 Å for Cu", "note": "The lattice lengths are the unstrained crystal's, and the bare levels the strained film's.", "hse06_gap_eV": 1.64, "r2scan_rvv10_gap_without_spin_orbit_coupling_eV": 1.0, "spin_orbit_coupling_included": true, "bare_ionisation_energy_eV": 5.13, "bare_electron_affinity_eV": 3.49}, "fit": "5 cells of CuSbS₂(001) on 2 of Lu₂SiO₅(20-1), with [1-20] along [112], in 114.4 Å² and 352 atoms; the film is strained by +4.3% and −3.6% in the plane and +0.2% along its normal", "values": {"valence_offset_eV": 2.83, "conduction_offset_eV": -2.05, "work_of_separation_J_per_m2": 0.76, "shortest_distance_across_A": 1.99, "interface_dipole_eV": 0.35, "alignment": "straddling (type I), with the lower conduction edge in CuSbS₂ and the higher valence edge in CuSbS₂"}, "standard_errors": {}, "definitions": {"valence_offset_eV": "The film's valence edge less the substrate's.", "conduction_offset_eV": "The film's conduction edge less the substrate's.", "work_of_separation_J_per_m2": "The energy to part the interface into two relaxed slabs, with the film still strained.", "shortest_distance_across_A": "The shortest distance between an atom of the substrate and one of the film.", "interface_dipole_eV": "How far joining raises the film's levels against the substrate's, from where a common vacuum level puts them."}, "search": ["the learned potential PET-MAD, with D3's dispersion, relaxed 32 placings of 2 pairs of endings, and has a work of separation of 0.73 J/m² for this one", "Lu₂SiO₅ ends, before relaxing and in one cell of its face, in O, LuO at 1.1 Å, LuSiO at 1.4 Å, O₂ at 1.6 Å", "CuSbS₂ ends, before relaxing and in one cell of its face, in Sb, S at 0.5 Å, CuS at 1.6 Å"], "other_endings": ["in the same DFT with CuSbS₂ ending in CuS, S at 1.2 Å, Sb at 1.7 Å, which ranks 0.15 J/m² behind: valence offset +1.73 eV, conduction offset −3.14 eV, dipole +0.22 eV and work of separation 0.64 J/m², with a bare ionisation energy of 6.10 eV for CuSbS₂ and Cu–O nearest across (its joined cell's furthest atom, of S, moved 1.23 Å; less sure, for a rearranged joined cell)"], "bonding": "shortest distance across 1.99 Å (Sb–O, the film's atom first); contacts within 1.17 times their covalent radii and 0.7 Å of both atoms' shortest: Sb–O 2.6 per nm² at 1.99–2.38 Å, S–Lu 5.2 per nm² at 2.82–3.27 Å, Sb–Lu 0.9 per nm² at 3.40 Å", "structure": {"cell_A": [[3.282, 8.717, 0.0], [-13.128, 0.0, 0.0], [0.0, 0.0, 64.0]], "symbols": "O O Lu O Si Lu O O O O Lu Si O Lu O O O O Lu O Si Lu O O O O Lu Si O Lu O O O O Lu O Si Lu O O O O Lu Si O Lu O O O O Lu O Si Lu O O O O Lu Si O Lu O O O O Lu O Si Lu O O O O Lu Si O Lu O O O O Lu O Si Lu O O O O Lu Si O Lu O O O O Lu O Si Lu O O O O Lu Si O Lu O O O O Lu O Si Lu O O O O Lu Si O Lu O O O O Lu O Si Lu O O O O Lu Si O Lu O O O O Lu O Si Lu O O O O Lu Si O Lu O O O O Lu O Si Lu O O O O Lu Si O Lu O O O O Lu O Si Lu O O O O Lu Si O Lu O O Sb S Cu S S Cu S Sb Sb S Cu S S Cu S Sb Sb S Cu S S Cu S Sb Sb S Cu S S Cu S Sb Sb S Cu S S Cu S Sb Sb S Cu S S Cu S Sb Sb S Cu S S Cu S Sb Sb S Cu S S Cu S Sb Sb S Cu S S Cu S Sb Sb S Cu S S Cu S Sb Sb S Cu S S Cu S Sb Sb S Cu S S Cu S Sb Sb S Cu S S Cu S Sb Sb S Cu S S Cu S Sb Sb S Cu S S Cu S Sb Sb S Cu S S Cu S Sb Sb S Cu S S Cu S Sb Sb S Cu S S Cu S Sb Sb S Cu S S Cu S Sb Sb S Cu S S Cu S Sb", "substrate_atoms": 192, "positions_from_the_learned_potential_A": [[-3.57, 0.6, 7.66], [-6.24, 5.48, 8.22], [-8.29, 4.91, 8.62], [-8.33, 7.11, 8.64], [-3.87, 1.71, 8.75], [-6.26, 7.59, 8.83], [-2.87, 3.02, 8.57], [-4.15, 8.33, 9.11], [-3.26, 0.99, 10.14], [-3.48, 5.72, 9.66], [-1.08, 1.73, 9.67], [-9.58, 7.3, 9.65], [-5.38, 2.22, 9.18], [-5.24, 4.48, 9.78], [-7.36, 3.9, 10.18], [-5.85, 6.45, 10.79], [-9.02, 7.8, 11.09], [-0.62, 1.6, 11.68], [-4.89, 1.03, 11.87], [-5.16, 3.58, 12.01], [-6.0, 6.83, 12.34], [-7.35, 3.77, 12.34], [-6.63, 8.3, 12.6], [-2.79, 4.67, 12.47], [-7.0, 5.78, 13.08], [-3.32, 2.14, 13.0], [-9.03, 6.75, 13.07], [-3.89, 3.66, 13.07], [-4.65, 6.9, 13.26], [-1.6, 0.75, 13.41], [-5.92, 0.2, 13.63], [-7.55, 2.74, 14.23], [-4.26, 4.1, 14.58], [-2.64, 6.64, 15.18], [-4.88, 6.09, 15.4], [-4.65, 8.66, 15.55], [-7.17, 3.18, 15.74], [-5.75, 0.08, 15.74], [-6.6, 4.7, 15.87], [-3.75, 1.01, 15.88], [-6.09, 2.16, 16.39], [-6.53, 7.19, 16.41], [-4.1, 3.09, 16.53], [-5.96, 8.71, 16.54], [-1.92, 3.23, 16.73], [-8.25, 5.8, 16.88], [-3.93, 5.25, 17.09], [-8.86, 7.79, 17.7], [-2.3, 0.43, 18.04], [-3.93, 2.98, 18.65], [-1.68, 2.42, 18.87], [-1.92, 4.99, 19.01], [-9.24, 8.23, 19.21], [-4.1, 5.13, 19.21], [-6.53, 1.03, 19.33], [-6.09, 6.07, 19.35], [-3.75, 7.21, 19.86], [-6.6, 3.53, 19.88], [-5.75, 8.14, 20.0], [-7.17, 5.04, 20.0], [-7.93, 8.29, 20.2], [-4.88, 2.14, 20.34], [-2.64, 1.58, 20.56], [-4.26, 4.13, 21.17], [-7.55, 5.48, 21.51], [-5.92, 8.03, 22.12], [-8.16, 7.47, 22.33], [-4.65, 1.32, 22.48], [-3.9, 4.58, 22.67], [-2.45, 1.48, 22.7], [-3.3, 6.08, 22.79], [-7.0, 2.4, 22.91], [-2.84, 3.56, 23.35], [-3.23, 8.58, 23.38], [-7.39, 4.47, 23.5], [-5.91, 1.36, 23.54], [-5.2, 4.66, 23.66], [-4.94, 7.18, 23.85], [-7.23, 6.66, 24.1], [-2.26, 0.44, 24.64], [-5.49, 1.76, 25.05], [-7.14, 4.38, 25.64], [-4.84, 3.82, 25.85], [-5.14, 6.27, 26.02], [-2.59, 0.96, 26.12], [-7.4, 6.52, 26.16], [-3.1, 2.5, 26.15], [-2.85, 7.52, 26.39], [-6.95, 8.57, 26.83], [-3.11, 4.99, 27.01], [-5.7, 0.89, 27.12], [-3.87, 6.44, 27.05], [-1.26, 1.11, 27.07], [-1.41, 3.38, 27.3], [-5.81, 2.99, 27.49], [-4.49, 6.85, 28.5], [-10.13, 0.6, 7.66], [0.32, 5.48, 8.22], [-1.73, 4.91, 8.62], [-1.77, 7.11, 8.64], [-10.43, 1.71, 8.75], [0.31, 7.59, 8.83], [-9.44, 3.02, 8.57], [2.41, 8.33, 9.11], [-9.82, 0.99, 10.14], [-10.05, 5.72, 9.66], [-7.65, 1.73, 9.67], [-3.02, 7.3, 9.65], [-11.95, 2.22, 9.18], [1.33, 4.48, 9.78], [-0.8, 3.9, 10.18], [0.72, 6.45, 10.79], [-2.45, 7.8, 11.09], [-7.18, 1.6, 11.68], [-11.45, 1.03, 11.87], [-11.72, 3.58, 12.01], [0.56, 6.83, 12.34], [-0.79, 3.77, 12.34], [-0.06, 8.3, 12.6], [-9.35, 4.67, 12.47], [-0.43, 5.78, 13.08], [-9.88, 2.14, 13.0], [-2.46, 6.75, 13.07], [-10.45, 3.66, 13.07], [1.92, 6.9, 13.26], [-8.16, 0.75, 13.41], [-12.48, 0.2, 13.63], [-0.98, 2.74, 14.23], [-10.83, 4.1, 14.58], [-9.2, 6.64, 15.18], [1.68, 6.09, 15.4], [1.92, 8.66, 15.55], [-0.61, 3.18, 15.74], [-12.31, 0.08, 15.74], [-0.04, 4.7, 15.87], [-10.32, 1.01, 15.88], [0.47, 2.16, 16.39], [0.04, 7.19, 16.41], [-10.66, 3.09, 16.53], [0.61, 8.71, 16.54], [-8.48, 3.23, 16.73], [-1.68, 5.8, 16.88], [-10.49, 5.25, 17.09], [-2.3, 7.79, 17.7], [-8.86, 0.43, 18.04], [-10.49, 2.98, 18.65], [-8.25, 2.42, 18.87], [-8.48, 4.99, 19.01], [-2.67, 8.23, 19.21], [-10.66, 5.13, 19.21], [0.04, 1.03, 19.33], [0.47, 6.07, 19.35], [-10.32, 7.21, 19.86], [-0.04, 3.53, 19.88], [0.82, 8.14, 20.0], [-0.61, 5.04, 20.0], [-1.36, 8.29, 20.2], [-11.45, 2.14, 20.34], [-9.2, 1.58, 20.56], [-10.83, 4.13, 21.17], [-0.98, 5.48, 21.51], [0.64, 8.03, 22.12], [-1.6, 7.47, 22.33], [-11.21, 1.32, 22.48], [-10.46, 4.56, 22.67], [-9.01, 1.46, 22.7], [-9.85, 6.06, 22.81], [-0.45, 2.41, 22.88], [-9.41, 3.54, 23.37], [-9.8, 8.58, 23.34], [-0.84, 4.5, 23.52], [-12.5, 1.37, 23.5], [1.35, 4.65, 23.64], [1.62, 7.18, 23.8], [-0.68, 6.68, 24.09], [-8.92, 0.43, 24.64], [-12.09, 1.77, 25.01], [-0.61, 4.46, 25.67], [-11.44, 3.79, 25.79], [1.42, 6.35, 25.9], [-9.2, 0.9, 26.15], [-0.85, 6.61, 26.19], [-9.81, 2.4, 26.34], [-9.36, 7.56, 26.37], [-0.41, 8.69, 26.78], [-9.58, 5.01, 26.59], [-12.22, 0.91, 27.09], [-10.38, 6.4, 26.83], [-7.81, 1.12, 26.96], [-7.96, 3.35, 27.28], [0.73, 2.99, 27.47], [2.25, 6.44, 28.36], [-5.42, 0.24, 56.34], [-1.75, 1.32, 55.97], [1.48, 8.03, 54.89], [-0.72, 7.43, 54.76], [2.21, 8.34, 52.74], [-1.47, 7.13, 52.64], [-4.66, 0.43, 51.57], [-2.36, 1.19, 51.08], [-1.61, 7.0, 49.26], [0.7, 7.76, 48.78], [-2.5, 1.05, 47.68], [-2.9, 8.59, 47.59], [-3.22, 0.74, 45.54], [-5.45, 0.18, 45.45], [-2.25, 6.89, 44.35], [1.35, 7.87, 43.87], [-5.32, 0.31, 42.04], [-1.71, 1.29, 41.55], [1.48, 8.01, 40.45], [-0.75, 7.44, 40.37], [2.21, 8.32, 38.32], [-1.47, 7.13, 38.23], [-4.66, 0.43, 37.14], [-2.36, 1.19, 36.65], [-1.61, 7.0, 34.82], [0.7, 7.76, 34.34], [-2.43, 1.09, 33.4], [-2.91, 8.53, 33.16], [-3.29, 0.77, 31.37], [-5.37, 0.0, 30.93], [-1.36, 6.87, 29.22], [1.44, 8.02, 29.5], [-8.04, 7.21, 56.34], [-4.38, 8.29, 55.97], [-4.42, 6.29, 54.89], [-6.62, 5.69, 54.76], [-3.7, 6.59, 52.74], [-7.37, 5.39, 52.64], [-7.29, 7.4, 51.57], [-4.99, 8.16, 51.08], [-7.51, 5.26, 49.26], [-5.2, 6.02, 48.78], [-5.13, 8.02, 47.68], [-8.8, 6.85, 47.59], [-5.85, 7.72, 45.54], [-8.08, 7.16, 45.45], [-8.16, 5.15, 44.35], [-4.56, 6.13, 43.87], [-7.94, 7.29, 42.04], [-4.34, 8.27, 41.55], [-4.43, 6.26, 40.45], [-6.65, 5.7, 40.37], [-3.7, 6.58, 38.32], [-7.38, 5.39, 38.23], [-7.29, 7.4, 37.14], [-4.99, 8.16, 36.65], [-7.51, 5.26, 34.82], [-5.2, 6.02, 34.34], [-5.16, 8.02, 33.25], [-8.77, 6.81, 33.13], [-6.03, 7.69, 31.2], [-8.16, 7.0, 30.85], [-8.16, 5.01, 29.61], [-3.69, 6.63, 30.33], [-0.82, 5.47, 56.34], [-10.28, 6.55, 55.97], [-10.33, 4.55, 54.89], [0.6, 3.95, 54.76], [-9.61, 4.85, 52.74], [-0.15, 3.64, 52.64], [-0.07, 5.66, 51.57], [2.23, 6.42, 51.08], [-0.29, 3.52, 49.26], [-11.11, 4.28, 48.78], [2.09, 6.28, 47.68], [-1.58, 5.1, 47.59], [1.37, 5.97, 45.54], [-0.86, 5.41, 45.45], [-0.94, 3.4, 44.35], [-10.47, 4.39, 43.87], [-0.72, 5.54, 42.04], [-10.25, 6.52, 41.55], [-10.33, 4.52, 40.45], [0.57, 3.96, 40.37], [-9.61, 4.83, 38.32], [-0.16, 3.65, 38.23], [-0.07, 5.66, 37.14], [2.23, 6.42, 36.65], [-0.29, 3.52, 34.82], [-11.11, 4.28, 34.34], [2.13, 6.3, 33.32], [-1.61, 5.13, 33.09], [1.47, 6.08, 31.17], [-0.76, 5.47, 30.97], [-1.1, 3.38, 30.06], [-10.61, 4.43, 29.55], [-6.73, 3.72, 56.34], [-3.06, 4.81, 55.97], [-3.11, 2.8, 54.89], [-5.31, 2.2, 54.76], [-2.39, 3.11, 52.74], [-6.06, 1.9, 52.64], [-5.98, 3.91, 51.57], [-3.68, 4.68, 51.08], [-6.2, 1.77, 49.26], [-3.89, 2.53, 48.78], [-3.81, 4.54, 47.68], [-7.49, 3.36, 47.59], [-4.54, 4.23, 45.54], [-6.76, 3.67, 45.45], [-6.85, 1.66, 44.35], [-3.25, 2.64, 43.87], [-6.63, 3.8, 42.04], [-3.03, 4.78, 41.55], [-3.11, 2.77, 40.45], [-5.34, 2.21, 40.37], [-2.38, 3.09, 38.32], [-6.07, 1.9, 38.23], [-5.98, 3.91, 37.14], [-3.68, 4.68, 36.65], [-6.2, 1.77, 34.82], [-3.89, 2.53, 34.34], [-3.86, 4.51, 33.17], [-7.46, 3.36, 33.13], [-4.72, 4.25, 31.06], [-6.89, 3.57, 30.85], [-6.87, 1.43, 29.98], [-3.42, 2.59, 29.78], [0.49, 1.98, 56.34], [-8.97, 3.06, 55.97], [-9.02, 1.06, 54.89], [-11.22, 0.46, 54.76], [-8.3, 1.36, 52.74], [-11.97, 0.16, 52.64], [-11.89, 2.17, 51.57], [-9.58, 2.93, 51.08], [-12.11, 0.03, 49.26], [-9.8, 0.79, 48.78], [-9.72, 2.79, 47.68], [-0.27, 1.62, 47.59], [-10.44, 2.49, 45.54], [0.46, 1.93, 45.45], [-9.47, 8.63, 44.35], [-9.15, 0.9, 43.87], [0.59, 2.06, 42.04], [-8.93, 3.04, 41.55], [-9.02, 1.03, 40.45], [-11.25, 0.47, 40.37], [-8.29, 1.35, 38.32], [-11.97, 0.16, 38.23], [-11.89, 2.17, 37.14], [-9.58, 2.93, 36.65], [-12.11, 0.03, 34.82], [-9.8, 0.79, 34.34], [-9.66, 2.82, 33.37], [-0.24, 1.61, 33.16], [-10.47, 2.53, 31.29], [0.45, 1.93, 30.95], [-9.3, 8.7, 29.81], [-9.28, 0.91, 29.74]], "relaxed_positions_A": [[-3.57, 0.6, 7.66], [-6.24, 5.48, 8.22], [-8.29, 4.91, 8.62], [-8.33, 7.11, 8.64], [-3.87, 1.71, 8.75], [-6.26, 7.59, 8.83], [-2.87, 3.02, 8.57], [-4.15, 8.33, 9.11], [-3.26, 0.99, 10.14], [-3.48, 5.72, 9.66], [-1.08, 1.73, 9.67], [-9.58, 7.3, 9.65], [-5.38, 2.22, 9.18], [-5.24, 4.48, 9.78], [-7.36, 3.9, 10.18], [-5.85, 6.45, 10.79], [-9.02, 7.8, 11.09], [-0.62, 1.6, 11.68], [-4.89, 1.03, 11.87], [-5.16, 3.58, 12.01], [-6.0, 6.83, 12.34], [-7.35, 3.77, 12.34], [-6.63, 8.3, 12.6], [-2.79, 4.67, 12.47], [-7.0, 5.78, 13.08], [-3.32, 2.14, 13.0], [-9.03, 6.75, 13.07], [-3.89, 3.66, 13.07], [-4.65, 6.9, 13.26], [-1.6, 0.75, 13.41], [-5.92, 0.2, 13.63], [-7.55, 2.74, 14.23], [-4.26, 4.1, 14.58], [-2.64, 6.64, 15.18], [-4.88, 6.09, 15.4], [-4.65, 8.66, 15.55], [-7.17, 3.18, 15.74], [-5.75, 0.08, 15.74], [-6.6, 4.7, 15.87], [-3.75, 1.01, 15.88], [-6.09, 2.16, 16.39], [-6.53, 7.19, 16.41], [-4.1, 3.09, 16.53], [-5.96, 8.71, 16.54], [-1.92, 3.23, 16.73], [-8.25, 5.8, 16.88], [-3.93, 5.25, 17.09], [-8.86, 7.79, 17.7], [-2.3, 0.43, 18.04], [-3.93, 2.98, 18.65], [-1.68, 2.42, 18.87], [-1.92, 4.99, 19.01], [-9.24, 8.23, 19.21], [-4.1, 5.13, 19.21], [-6.53, 1.03, 19.33], [-6.09, 6.07, 19.35], [-3.75, 7.21, 19.86], [-6.6, 3.53, 19.88], [-5.75, 8.14, 20.0], [-7.17, 5.04, 20.0], [-7.93, 8.29, 20.2], [-4.88, 2.14, 20.34], [-2.64, 1.58, 20.56], [-4.26, 4.13, 21.17], [-7.55, 5.48, 21.51], [-5.92, 8.03, 22.12], [-8.16, 7.47, 22.33], [-4.65, 1.32, 22.48], [-3.89, 4.58, 22.67], [-2.46, 1.48, 22.69], [-3.31, 6.09, 22.8], [-7.02, 2.4, 22.89], [-2.82, 3.56, 23.32], [-3.24, 8.58, 23.35], [-7.38, 4.47, 23.48], [-5.93, 1.37, 23.5], [-5.2, 4.66, 23.65], [-4.95, 7.2, 23.82], [-7.22, 6.66, 24.05], [-2.27, 0.46, 24.61], [-5.51, 1.79, 25.0], [-7.14, 4.42, 25.6], [-4.86, 3.85, 25.81], [-5.18, 6.35, 25.98], [-2.6, 0.97, 26.11], [-7.41, 6.55, 26.09], [-3.13, 2.51, 26.17], [-2.82, 7.54, 26.32], [-6.99, 8.59, 26.78], [-3.2, 4.98, 26.85], [-5.72, 0.94, 26.99], [-3.86, 6.46, 26.96], [-1.26, 1.13, 27.04], [-1.42, 3.43, 27.28], [-5.87, 3.0, 27.4], [-4.35, 6.88, 28.45], [-10.13, 0.6, 7.66], [0.32, 5.48, 8.22], [-1.73, 4.91, 8.62], [-1.77, 7.11, 8.64], [-10.43, 1.71, 8.75], [0.31, 7.59, 8.83], [-9.44, 3.02, 8.57], [2.41, 8.33, 9.11], [-9.82, 0.99, 10.14], [-10.05, 5.72, 9.66], [-7.65, 1.73, 9.67], [-3.02, 7.3, 9.65], [-11.95, 2.22, 9.18], [1.33, 4.48, 9.78], [-0.8, 3.9, 10.18], [0.72, 6.45, 10.79], [-2.45, 7.8, 11.09], [-7.18, 1.6, 11.68], [-11.45, 1.03, 11.87], [-11.72, 3.58, 12.01], [0.56, 6.83, 12.34], [-0.79, 3.77, 12.34], [-0.06, 8.3, 12.6], [-9.35, 4.67, 12.47], [-0.43, 5.78, 13.08], [-9.88, 2.14, 13.0], [-2.46, 6.75, 13.07], [-10.45, 3.66, 13.07], [1.92, 6.9, 13.26], [-8.16, 0.75, 13.41], [-12.48, 0.2, 13.63], [-0.98, 2.74, 14.23], [-10.83, 4.1, 14.58], [-9.2, 6.64, 15.18], [1.68, 6.09, 15.4], [1.92, 8.66, 15.55], [-0.61, 3.18, 15.74], [-12.31, 0.08, 15.74], [-0.04, 4.7, 15.87], [-10.32, 1.01, 15.88], [0.47, 2.16, 16.39], [0.04, 7.19, 16.41], [-10.66, 3.09, 16.53], [0.61, 8.71, 16.54], [-8.48, 3.23, 16.73], [-1.68, 5.8, 16.88], [-10.49, 5.25, 17.09], [-2.3, 7.79, 17.7], [-8.86, 0.43, 18.04], [-10.49, 2.98, 18.65], [-8.25, 2.42, 18.87], [-8.48, 4.99, 19.01], [-2.67, 8.23, 19.21], [-10.66, 5.13, 19.21], [0.04, 1.03, 19.33], [0.47, 6.07, 19.35], [-10.32, 7.21, 19.86], [-0.04, 3.53, 19.88], [0.82, 8.14, 20.0], [-0.61, 5.04, 20.0], [-1.36, 8.29, 20.2], [-11.45, 2.14, 20.34], [-9.2, 1.58, 20.56], [-10.83, 4.13, 21.17], [-0.98, 5.48, 21.51], [0.64, 8.03, 22.12], [-1.6, 7.47, 22.33], [-11.21, 1.32, 22.48], [-10.45, 4.57, 22.67], [-9.03, 1.47, 22.68], [-9.87, 6.08, 22.81], [-0.47, 2.41, 22.88], [-9.38, 3.54, 23.34], [-9.79, 8.57, 23.33], [-0.83, 4.5, 23.5], [-12.51, 1.37, 23.5], [1.35, 4.63, 23.64], [1.61, 7.2, 23.78], [-0.66, 6.67, 24.04], [-8.92, 0.44, 24.59], [-12.11, 1.77, 25.01], [-0.6, 4.47, 25.64], [-11.46, 3.78, 25.76], [1.41, 6.38, 25.87], [-9.22, 0.91, 26.11], [-0.83, 6.62, 26.13], [-9.81, 2.42, 26.27], [-9.36, 7.55, 26.38], [-0.44, 8.7, 26.76], [-9.62, 4.98, 26.55], [-12.26, 0.92, 27.07], [-10.39, 6.39, 26.8], [-7.82, 1.13, 26.91], [-7.98, 3.36, 27.19], [0.7, 2.99, 27.42], [2.25, 6.39, 28.34], [-5.43, 0.21, 56.39], [-1.76, 1.29, 56.02], [1.47, 8.01, 54.94], [-0.73, 7.41, 54.81], [2.19, 8.31, 52.79], [-1.48, 7.1, 52.69], [-4.68, 0.4, 51.62], [-2.38, 1.16, 51.13], [-1.62, 6.98, 49.31], [0.69, 7.74, 48.83], [-2.51, 1.02, 47.73], [-2.91, 8.56, 47.64], [-3.24, 0.71, 45.59], [-5.46, 0.16, 45.5], [-2.27, 6.86, 44.4], [1.33, 7.85, 43.92], [-5.33, 0.28, 42.09], [-1.73, 1.27, 41.6], [1.47, 7.98, 40.5], [-0.76, 7.42, 40.42], [2.2, 8.29, 38.36], [-1.48, 7.11, 38.28], [-4.68, 0.4, 37.18], [-2.38, 1.16, 36.69], [-1.62, 6.98, 34.87], [0.69, 7.74, 34.39], [-2.48, 1.04, 33.37], [-3.04, 8.48, 33.31], [-3.47, 0.67, 31.39], [-5.65, 0.29, 31.26], [-1.17, 6.26, 28.91], [1.44, 7.9, 29.5], [-8.05, 7.18, 56.39], [-4.39, 8.27, 56.02], [-4.44, 6.26, 54.94], [-6.64, 5.66, 54.81], [-3.71, 6.57, 52.79], [-7.39, 5.36, 52.69], [-7.3, 7.37, 51.62], [-5.0, 8.14, 51.13], [-7.53, 5.23, 49.31], [-5.22, 5.99, 48.83], [-5.14, 7.99, 47.73], [-8.82, 6.82, 47.64], [-5.86, 7.69, 45.59], [-8.09, 7.13, 45.5], [-8.18, 5.12, 44.4], [-4.57, 6.1, 43.92], [-7.95, 7.26, 42.09], [-4.35, 8.24, 41.6], [-4.44, 6.23, 40.5], [-6.67, 5.67, 40.42], [-3.71, 6.55, 38.36], [-7.39, 5.36, 38.28], [-7.3, 7.37, 37.18], [-5.0, 8.14, 36.69], [-7.53, 5.23, 34.87], [-5.22, 5.99, 34.39], [-5.27, 7.97, 33.26], [-8.77, 6.8, 33.15], [-5.93, 7.61, 31.15], [-8.09, 6.97, 30.86], [-8.14, 4.96, 29.55], [-3.34, 6.66, 30.16], [-0.83, 5.44, 56.39], [-10.3, 6.52, 56.02], [-10.35, 4.52, 54.94], [0.58, 3.92, 54.81], [-9.62, 4.82, 52.79], [-0.17, 3.62, 52.69], [-0.08, 5.63, 51.62], [2.22, 6.39, 51.13], [-0.31, 3.49, 49.31], [-11.13, 4.25, 48.83], [2.08, 6.25, 47.73], [-1.6, 5.08, 47.64], [1.36, 5.94, 45.59], [-0.87, 5.39, 45.5], [-0.95, 3.38, 44.4], [-10.48, 4.36, 43.92], [-0.73, 5.52, 42.09], [-10.26, 6.5, 41.6], [-10.35, 4.49, 40.5], [0.55, 3.93, 40.42], [-9.62, 4.81, 38.36], [-0.17, 3.62, 38.28], [-0.08, 5.63, 37.18], [2.22, 6.39, 36.69], [-0.31, 3.49, 34.87], [-11.13, 4.25, 34.39], [2.14, 6.27, 33.34], [-1.61, 5.09, 33.11], [1.48, 5.98, 31.19], [-0.68, 5.17, 31.01], [-1.13, 3.12, 30.07], [-10.59, 4.37, 29.56], [-6.74, 3.7, 56.39], [-3.08, 4.78, 56.02], [-3.12, 2.78, 54.94], [-5.32, 2.18, 54.81], [-2.4, 3.08, 52.79], [-6.07, 1.87, 52.69], [-5.99, 3.88, 51.62], [-3.69, 4.65, 51.13], [-6.21, 1.75, 49.31], [-3.91, 2.51, 48.83], [-3.83, 4.51, 47.73], [-7.5, 3.33, 47.64], [-4.55, 4.2, 45.59], [-6.78, 3.64, 45.5], [-6.86, 1.63, 44.4], [-3.26, 2.62, 43.92], [-6.64, 3.77, 42.09], [-3.04, 4.75, 41.6], [-3.13, 2.75, 40.5], [-5.35, 2.19, 40.42], [-2.4, 3.06, 38.36], [-6.08, 1.88, 38.28], [-5.99, 3.88, 37.18], [-3.69, 4.65, 36.69], [-6.21, 1.75, 34.87], [-3.91, 2.51, 34.39], [-3.84, 4.47, 33.2], [-7.44, 3.34, 33.15], [-4.61, 4.37, 31.05], [-6.8, 3.65, 30.9], [-6.89, 1.51, 29.94], [-3.48, 2.53, 29.83], [0.48, 1.95, 56.39], [-8.98, 3.04, 56.02], [-9.03, 1.03, 54.94], [-11.23, 0.43, 54.81], [-8.31, 1.34, 52.79], [-11.98, 0.13, 52.69], [-11.9, 2.14, 51.62], [-9.6, 2.91, 51.13], [-12.12, 0.0, 49.31], [-9.81, 0.76, 48.83], [-9.73, 2.76, 47.73], [-0.28, 1.59, 47.64], [-10.46, 2.46, 45.59], [0.44, 1.9, 45.5], [-9.49, 8.61, 44.4], [-9.17, 0.87, 43.92], [0.58, 2.03, 42.09], [-8.95, 3.01, 41.6], [-9.03, 1.0, 40.5], [-11.26, 0.44, 40.42], [-8.31, 1.32, 38.36], [-11.99, 0.13, 38.28], [-11.9, 2.14, 37.18], [-9.6, 2.91, 36.69], [-12.12, 0.0, 34.87], [-9.81, 0.76, 34.39], [-9.64, 2.79, 33.39], [-0.28, 1.56, 33.21], [-10.48, 2.5, 31.32], [0.48, 1.76, 31.06], [-9.31, 8.6, 29.78], [-9.29, 0.87, 29.78]], "largest_force_eV_per_A": 0.047}, "notes_on_the_results": {"warnings": ["The joined cell has rearranged, moving an atom of S in CuSbS₂ by 1.6 Å, and another search could end elsewhere."]}, "run_times": ["structure search with the learned potential PET-MAD and D3 (352 atoms): 859 s on 16 vCPUs (Intel Xeon).", "r²SCAN+rVV10 potentials and edges of a bulk crystal in our DFT code (32 atoms): 26 s on 16 vCPUs (AMD EPYC).", "HSE06 band edges of a bulk crystal in our DFT code (32 atoms): 62 s on 60 vCPUs (AMD EPYC).", "r²SCAN+rVV10 potentials and edges of a bulk crystal in our DFT code (16 atoms): 7 s on 16 vCPUs (AMD EPYC).", "HSE06 band edges of a bulk crystal in our DFT code (16 atoms): 11 s on 16 vCPUs (AMD EPYC).", "r²SCAN+rVV10 relaxation of a slab in our DFT code, 3 runs (352 atoms): 7,161 to 9,681 s each on 60 vCPUs (Intel Xeon).", "r²SCAN+rVV10 single point of a slab in our DFT code, 2 runs (352 atoms): 8,144 to 8,245 s each on 60 vCPUs (Intel Xeon).", "r²SCAN+rVV10 relaxation of a slab in our DFT code (192 atoms): 1,692 s on 16 vCPUs (Intel Xeon).", "r²SCAN+rVV10 single point of a slab in our DFT code (192 atoms): 908 s on 16 vCPUs (Intel Xeon).", "r²SCAN+rVV10 relaxation of a slab in our DFT code, 2 runs (160 atoms): 319 to 323 s each on 16 vCPUs (Intel Xeon).", "r²SCAN+rVV10 single point of a slab in our DFT code, 2 runs (160 atoms): 280 to 317 s each on 16 vCPUs (Intel Xeon)."]}